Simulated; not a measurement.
{"series": "Wet etching by peracetic acid with HF, as an oxidant, with 3 further water molecules: Si–H, with OH or SiH₃ on the centre", "what_changes": "the number of SiH₃ groups on the centre", "about": "These values are gathered from the members' own records, and the series may have further members that aren't given here. A pair of members is compared in the methods that have both. The methods disagree on it if two put it in opposite orders, each by more than any stated margin, and it's otherwise too close to tell if one is within that margin. Signs are counted likewise. A percentage is null where the mean size is within the margin. Agreement between methods doesn't show that they're right.", "quantities": [{"quantity": "the free-energy barrier at 25 °C, in kJ/mol, as the largest rise from the separate reactants, their complex or an intermediate", "methods_and_checks": ["Each cluster is a free molecule, whose name gives the bond that breaks after a dash, or as atoms 1 and 2 of its SMILES, and one step's rate isn't a film's etch rate. The functionals' values are def2-TZVPD single points by PySCF 2.15.1, in SMD water unless another continuum is named, on B3LYP-D4's structures, which a learned potential proposed, and with B3LYP-D4's vibrations. Any CCSD(T) is Psi4 1.11's DLPNO, with MP2's correction to the basis limit and ωB97M-V's solvation. The separate reactants are the cluster alone, and the etchant with its waters, each at 1 mol/L but for water, which is pure. Every method's barrier is along the path whose top is the lowest found by ωB97M-V, though it may start from a minimum beside that path, and every method's highest free energy is on that same path, which needn't be the lowest by the other methods. These calculations missed their check against measurements. ωB97M-V's barriers are 13 kJ/mol (17%) off on average for molecules in water, and order 49 of 53 clearly different pairs rightly, but its differences are about as far off as the measured ones are large. Against films' etch rates it's 27 kJ/mol (30%) off for Si, Ge and their compounds, and 44 (54%) too low for metals' oxides. It orders only 24 of 35 clear pairs of films rightly, and wrongly makes nitride faster than silica in dilute HF, and Ge slower than Si in H₂O₂.", "In our oxidations by peroxides, ωB97M-V is on average 14 kJ/mol (about 12% of the barrier) above CCSD(T) at 100 highest saddles whose O–O is over 1.7 Å, by up to 49, but on average level with it at 292 shorter ones. So a barrier with a long O–O is probably too high, and its choice between two mechanisms with unlike O–O lengths is unreliable.", "The products' complex is the lowest oxidised form that was found, which may lie further steps beyond the last saddle.", "The etchant's parts start together, and the cost of bringing them together from a dilute bath is left out."], "members": [{"member": "Si(OH)₃–H", "note": "Oxidation in several steps. Its zero leaves out the coming together of C₂H₄O₃ and HF from a dilute bath, whose free energy is +7 kJ/mol by ωB97M-V at 1 mol/L, from three waters round each.", "ωB97M-V": 103.3, "PBE0-D3(BJ)": 80.2, "r²SCAN-D4": 53.4, "LC-ωPBE-D3(BJ)": 119.0, "ωB97M-V in C-PCM": 108.2}, {"member": "Si(SiH₃)(OH)₂–H", "note": "Oxidation in several steps. Its zero leaves out the coming together of C₂H₄O₃ and HF from a dilute bath, whose free energy is +7 kJ/mol by ωB97M-V at 1 mol/L, from three waters round each.", "ωB97M-V": 102.6, "PBE0-D3(BJ)": 81.3, "r²SCAN-D4": 49.0, "LC-ωPBE-D3(BJ)": 116.4, "ωB97M-V in C-PCM": 108.9}, {"member": "Si(SiH₃)₂(OH)–H", "note": "Oxidation in several steps. Its zero leaves out the coming together of C₂H₄O₃ and HF from a dilute bath, whose free energy is +7 kJ/mol by ωB97M-V at 1 mol/L, from three waters round each.", "ωB97M-V": 107.7, "PBE0-D3(BJ)": 88.5, "r²SCAN-D4": 58.2, "LC-ωPBE-D3(BJ)": 122.1, "ωB97M-V in C-PCM": 107.2}, {"member": "Si(SiH₃)₃–H", "note": "Oxidation in one step. Its zero leaves out the coming together of C₂H₄O₃ and HF from a dilute bath, whose free energy is +7 kJ/mol by ωB97M-V at 1 mol/L, from three waters round each. Its record lists a doubt.", "ωB97M-V": 140.5, "PBE0-D3(BJ)": 107.1, "r²SCAN-D4": 74.8, "LC-ωPBE-D3(BJ)": 157.0, "ωB97M-V in C-PCM": 147.6}], "agreement": {"margin": 4.0, "all methods": {"on_each_member's_sign": {"agree": 4, "disagree": 0}, "on_each_pair's_order": {"agree": 3, "disagree": 0, "too_close_to_tell": 3}}, "PBE0-D3(BJ) against ωB97M-V": {"on_each_member's_sign": {"agree": 4, "disagree": 0}, "on_each_pair's_order": {"agree": 5, "disagree": 0, "too_close_to_tell": 1}, "mean_difference": -24.2, "mean_absolute_difference_as_percent_of_the_mean_size": 21.4, "mean_absolute_difference_in_changes_between_members_as_percent_of_their_mean_size": 37.6}, "r²SCAN-D4 against ωB97M-V": {"on_each_member's_sign": {"agree": 4, "disagree": 0}, "on_each_pair's_order": {"agree": 5, "disagree": 0, "too_close_to_tell": 1}, "mean_difference": -54.7, "mean_absolute_difference_as_percent_of_the_mean_size": 48.2, "mean_absolute_difference_in_changes_between_members_as_percent_of_their_mean_size": 44.3}, "LC-ωPBE-D3(BJ) against ωB97M-V": {"on_each_member's_sign": {"agree": 4, "disagree": 0}, "on_each_pair's_order": {"agree": 4, "disagree": 0, "too_close_to_tell": 2}, "mean_difference": 15.1, "mean_absolute_difference_as_percent_of_the_mean_size": 13.3, "mean_absolute_difference_in_changes_between_members_as_percent_of_their_mean_size": 8.0}, "ωB97M-V in C-PCM against ωB97M-V": {"on_each_member's_sign": {"agree": 4, "disagree": 0}, "on_each_pair's_order": {"agree": 3, "disagree": 0, "too_close_to_tell": 3}, "mean_difference": 4.45, "mean_absolute_difference_as_percent_of_the_mean_size": 4.1, "mean_absolute_difference_in_changes_between_members_as_percent_of_their_mean_size": 20.5}}}, {"quantity": "the path's highest free energy above the separate reactants at 25 °C, in kJ/mol", "methods_and_checks": ["Each cluster is a free molecule, whose name gives the bond that breaks after a dash, or as atoms 1 and 2 of its SMILES, and one step's rate isn't a film's etch rate. The functionals' values are def2-TZVPD single points by PySCF 2.15.1, in SMD water unless another continuum is named, on B3LYP-D4's structures, which a learned potential proposed, and with B3LYP-D4's vibrations. Any CCSD(T) is Psi4 1.11's DLPNO, with MP2's correction to the basis limit and ωB97M-V's solvation. The separate reactants are the cluster alone, and the etchant with its waters, each at 1 mol/L but for water, which is pure. Every method's barrier is along the path whose top is the lowest found by ωB97M-V, though it may start from a minimum beside that path, and every method's highest free energy is on that same path, which needn't be the lowest by the other methods. These calculations missed their check against measurements. ωB97M-V's barriers are 13 kJ/mol (17%) off on average for molecules in water, and order 49 of 53 clearly different pairs rightly, but its differences are about as far off as the measured ones are large. Against films' etch rates it's 27 kJ/mol (30%) off for Si, Ge and their compounds, and 44 (54%) too low for metals' oxides. It orders only 24 of 35 clear pairs of films rightly, and wrongly makes nitride faster than silica in dilute HF, and Ge slower than Si in H₂O₂.", "In our oxidations by peroxides, ωB97M-V is on average 14 kJ/mol (about 12% of the barrier) above CCSD(T) at 100 highest saddles whose O–O is over 1.7 Å, by up to 49, but on average level with it at 292 shorter ones. So a barrier with a long O–O is probably too high, and its choice between two mechanisms with unlike O–O lengths is unreliable.", "The products' complex is the lowest oxidised form that was found, which may lie further steps beyond the last saddle.", "The etchant's parts start together, and the cost of bringing them together from a dilute bath is left out."], "members": [{"member": "Si(OH)₃–H", "ωB97M-V": 103.3, "PBE0-D3(BJ)": 80.2, "r²SCAN-D4": 53.4, "LC-ωPBE-D3(BJ)": 119.0, "ωB97M-V in C-PCM": 108.2}, {"member": "Si(SiH₃)(OH)₂–H", "ωB97M-V": 102.6, "PBE0-D3(BJ)": 81.3, "r²SCAN-D4": 49.0, "LC-ωPBE-D3(BJ)": 116.4, "ωB97M-V in C-PCM": 108.9}, {"member": "Si(SiH₃)₂(OH)–H", "ωB97M-V": 107.7, "PBE0-D3(BJ)": 88.5, "r²SCAN-D4": 58.2, "LC-ωPBE-D3(BJ)": 122.1, "ωB97M-V in C-PCM": 107.2}, {"member": "Si(SiH₃)₃–H", "ωB97M-V": 140.5, "PBE0-D3(BJ)": 107.1, "r²SCAN-D4": 74.8, "LC-ωPBE-D3(BJ)": 157.0, "ωB97M-V in C-PCM": 147.6}], "agreement": {"margin": 4.0, "all methods": {"on_each_member's_sign": {"agree": 4, "disagree": 0}, "on_each_pair's_order": {"agree": 3, "disagree": 0, "too_close_to_tell": 3}}, "PBE0-D3(BJ) against ωB97M-V": {"on_each_member's_sign": {"agree": 4, "disagree": 0}, "on_each_pair's_order": {"agree": 5, "disagree": 0, "too_close_to_tell": 1}, "mean_difference": -24.2, "mean_absolute_difference_as_percent_of_the_mean_size": 21.4, "mean_absolute_difference_in_changes_between_members_as_percent_of_their_mean_size": 37.6}, "r²SCAN-D4 against ωB97M-V": {"on_each_member's_sign": {"agree": 4, "disagree": 0}, "on_each_pair's_order": {"agree": 5, "disagree": 0, "too_close_to_tell": 1}, "mean_difference": -54.7, "mean_absolute_difference_as_percent_of_the_mean_size": 48.2, "mean_absolute_difference_in_changes_between_members_as_percent_of_their_mean_size": 44.3}, "LC-ωPBE-D3(BJ) against ωB97M-V": {"on_each_member's_sign": {"agree": 4, "disagree": 0}, "on_each_pair's_order": {"agree": 4, "disagree": 0, "too_close_to_tell": 2}, "mean_difference": 15.1, "mean_absolute_difference_as_percent_of_the_mean_size": 13.3, "mean_absolute_difference_in_changes_between_members_as_percent_of_their_mean_size": 8.0}, "ωB97M-V in C-PCM against ωB97M-V": {"on_each_member's_sign": {"agree": 4, "disagree": 0}, "on_each_pair's_order": {"agree": 3, "disagree": 0, "too_close_to_tell": 3}, "mean_difference": 4.45, "mean_absolute_difference_as_percent_of_the_mean_size": 4.1, "mean_absolute_difference_in_changes_between_members_as_percent_of_their_mean_size": 20.5}}}]}